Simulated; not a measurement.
{"material": "I4₁md NbAs(001) on P2₁ HfZrO₄(001) [ferroelectric hafnia (100)]", "family": "metals on semiconductors and insulators", "design": {"substrate": "HfZrO4 P2_1", "film": "NbAs", "fit": 1}, "method": "One abrupt interface between two stoichiometric slabs in vacuum, at 0 K, with the film strained to the substrate. The bulk runs that line the slabs up are on that build too, but HSE06's edges are from an earlier one, and keep the places that they have there against the middle of r²SCAN+rVV10's gap. Indices are on the axes of each space group's standard setting. Each crystal was relaxed beforehand in r²SCAN+rVV10 in VASP. The learned potential PET-MAD ranked its faces and endings, and with D3 chose the arrangement, and but for magnetic metals and some other magnets set the film's thinning and inner displacements and each slab's far face, which DFT holds as they are. On earlier builds of our DFT code (PAW, 480 eV, dipole correction), r²SCAN+rVV10 first relaxed up to 6 Å on each side of the interface, and the same atoms of each slab alone, for up to three pairs of endings. The reported pair is the one that then had the highest work of separation less the cost of its two cuts, which is the potential's less what the bare slabs gain in DFT. The (001) of NbAs is cut with its metal outermost. Wherever its bare slab's outer plane isn't yet wholly of As, the method starts that slab again with its outer bilayer slid and turned over, so that each Nb lies over an atom of As in the next bilayer, and each As over one of Nb. The film is then joined to the substrate again. PET-MAD, with D3, tries 48 placings of the two relaxed slabs as rigid bodies, and r²SCAN+rVV10 relaxes the best. That cell ends 0.24 J/m² below the first, so it's reported, and its positions from the learned potential are that placing's. In the reported joined cell, NbAs's outer plane is wholly of As. The other bare slab is the search's own, and may not be its lowest. Band edges are those of the unstrained bulk crystals in HSE06, plus any spin–orbit shift, lined up by the atoms' potentials in each slab's middle, and followed to the interface along any field there. The spin–orbit shifts of HfZrO₄ are from r²SCAN in VASP.", "check_against_measurements": {"summary": "The barriers were compared with published measurements on 249 pairs, whatever face was measured and with a pair's two barriers related by its measured gap, and were 0.45 eV off for electrons and 0.53 for holes (root mean square), with the largest misses on wide gaps. Their differences between two substrates under one metal beat predicting none, though for electrons only narrowly without the gaps of over 5 eV, but those between two metals on one substrate didn't: they were 0.44 eV off against 0.38, though 70% of those measured at 0.2 eV or more had the right sign. The works were compared with those of 62 pairs, mostly from liquid drops on ceramics or glass and then raised by 28% (the median by which the solid metals' calculated surface energies exceed their liquids' measured surface tensions), and were 0.76 J/m² too high on average, most of all on nitrides, SiC and diamond, and their differences were worse than predicting none (1.04 against 0.54 J/m²). The dipole is unchecked. Where two metals' barriers were calculated to differ by 0.65 eV or more, the measured difference was typically a third of that, so a ranking of metals is the calculation's, and may not hold in real contacts. The 25 electron barriers that were calculated at 0.6 eV or less, with 1.5 eV or more for holes, were 0.5 eV too low on average. About a fifth of the library was added after this comparison: most of its magnets, ordered alloys and semimetals, every crystal of over 24 atoms, and those with Pr, Nd or a noble gas. Eleven electron barriers with those metals, seven of them Cr's, were then 0.77 eV off, or 0.43 without Cr on BN, which was 2.2 eV too low. Three more were stopped unfinished.", "properties": {"electron barrier": {"bar": "missed, with an error in a change of substrate of 0.63 eV, against a bar of 0.40 and 1.31 for predicting no change", "least_change_taken_as_resolved": "0.65 eV"}, "hole barrier": {"bar": "missed, with an error in a change of substrate of 0.80 eV, against a bar of 0.40 and 1.71 for predicting no change", "least_change_taken_as_resolved": "0.8 eV"}}, "failed": {"a barrier's change between two metals on one substrate": "an error of 0.44 eV, against a bar of 0.40 and 0.38 for predicting no change", "work of separation": "an error in a change of 1.04 J/m², against a bar of 0.45 and 0.54 for predicting no change"}}, "known_limit": "Against measurements of liquid metals on crystals with a gap, this method's works of separation did worse than predicting no change. They are those of ideal, clean faces, and can be many times the measured ones, above all on diamond, SiC and nitrides.", "warnings": ["Under this face, HfZrO₄'s ordered cell has planes with unlike shares of Hf and Zr, where a random alloy's are alike. So its bare levels and the values belong to this ordering and ending, and needn't be the alloy's.", "HfZrO₄ is a small ordered cell, which stands for a crystal whose mixed atoms are usually disordered. Its gap and band edges may differ from a random one's by a few tenths of an eV.", "Nothing tests how far the two crystals would react in time, or whether this interface could be grown. Other faces, endings or oxygen contents can give very different values."], "caution": "Some of these results are doubtful; see the notes after them.", "substrate": {"formula": "HfZrO4", "space_group": "P2_1", "lattice_lengths_A": [5.039, 5.06, 5.247], "face": "(001)", "cells_in_the_ending": 1, "outer_planes_before_relaxing": "O, O at 0.5 Å, Zr at 1.1 Å, Zr at 1.4 Å (the cut goes through a plane of O₂, and leaves it partly filled, with O)", "on_the_relaxed_bare_face": "each element's outermost atom lies at a depth of 0.0 Å for O, 1.0 Å for Zr and 3.5 Å for Hf", "hse06_gap_eV": 5.7, "r2scan_rvv10_gap_without_spin_orbit_coupling_eV": 4.59, "spin_orbit_coupling_included": true, "bare_ionisation_energy_eV": 8.55, "bare_electron_affinity_eV": 2.85}, "film": {"formula": "NbAs", "space_group": "I4_1md", "lattice_lengths_A": [3.454, 3.454, 11.718], "face": "(001)", "cells_in_the_ending": 1, "outer_planes_before_relaxing": "Nb, As at 1.0 Å, Nb at 2.9 Å", "on_the_relaxed_bare_face": "each element's outermost atom lies at a depth of 0.0 Å for As and 0.9 Å for Nb", "note": "The lattice lengths are the unstrained crystal's, and the bare levels the strained film's.", "bare_work_function_eV": 4.55}, "fit": "2 cells of NbAs(001) on 1 of HfZrO₄(001), in 25.5 Å² and 64 atoms; the film is strained by +3.6% and +3.2% in the plane and −2.7% along its normal", "values": {"electron_barrier_eV": 1.72, "hole_barrier_eV": 3.98, "work_of_separation_J_per_m2": 1.61, "shortest_distance_across_A": 2.2, "interface_dipole_eV": -0.01}, "standard_errors": {}, "definitions": {"electron_barrier_eV": "The substrate's conduction edge less the Fermi level.", "hole_barrier_eV": "The Fermi level less the substrate's valence edge.", "work_of_separation_J_per_m2": "The energy to part the interface into two relaxed slabs, with the film still strained.", "shortest_distance_across_A": "The shortest distance between an atom of the substrate and one of the film.", "interface_dipole_eV": "How far joining raises the film's levels against the substrate's, from where a common vacuum level puts them."}, "search": ["the learned potential PET-MAD, with D3's dispersion, relaxed 32 placings of 2 pairs of endings, and has a work of separation of 2.64 J/m² for the first joined cell, against its own bare slabs", "HfZrO₄ ends, before relaxing and in one cell of its face, in O, O at 0.5 Å, Zr at 1.1 Å, Zr at 1.4 Å (the cut goes through a plane of O₂, and leaves it partly filled, with O)", "NbAs ends, before relaxing and in one cell of its face, in Nb, As at 1.0 Å, Nb at 2.9 Å", "HfZrO₄'s indices are on its ordered cell's axes, and its (001) is the (100) face of its parent ferroelectric hafnia"], "other_endings": ["ranked 0.50 J/m² behind, before the first pair was started again, was the pair with HfZrO₄ ending in O, O at 0.5 Å, Hf at 1.0 Å, Hf at 1.4 Å (the cut goes through a plane of O₂, and leaves it partly filled, with O)", "only the first pair of endings was started again, so the others' values aren't given", "another pair of endings tied with the first, in that ranking or in the potential's alone"], "bonding": "shortest distance across 2.20 Å (Nb–O, the film's atom first); contacts within 1.17 times their covalent radii and 0.7 Å of both atoms' shortest: Nb–O 7.8 per nm² at 2.20–2.28 Å, As–Zr 15.7 per nm² at 3.00–3.20 Å", "structure": {"cell_A": [[5.039, 0.0, 0.0], [0.0, 5.06, 0.0], [0.0, 0.0, 44.8]], "symbols": "O O Hf Hf O O O O Zr Zr O O O O Hf Hf O O O O Zr Zr O O O O Hf Hf O O O O Zr Zr O O O O Hf Hf O O O O Zr Zr O O As Nb As Nb As Nb As Nb As Nb As Nb As Nb As Nb", "substrate_atoms": 48, "positions_from_the_learned_potential_A": [[0.01, 1.22, 6.82], [2.49, 3.9, 7.01], [1.21, 2.5, 7.75], [3.81, 0.03, 7.93], [2.71, 1.57, 8.61], [0.1, 3.77, 8.85], [0.1, 1.25, 9.4], [2.78, 4.21, 9.74], [3.83, 2.51, 10.36], [1.19, 0.0, 10.65], [2.17, 1.77, 11.24], [4.86, 3.79, 11.67], [4.84, 1.26, 11.98], [2.17, 4.34, 12.46], [1.16, 2.52, 12.98], [3.87, 5.05, 13.31], [2.86, 1.8, 13.83], [0.2, 3.78, 14.36], [0.19, 1.25, 14.53], [2.89, 4.36, 15.07], [3.86, 2.51, 15.6], [1.18, 5.04, 15.93], [2.14, 1.83, 16.46], [4.84, 3.78, 17.01], [4.83, 1.25, 17.18], [2.17, 4.34, 17.7], [1.16, 2.52, 18.22], [3.87, 5.05, 18.56], [2.86, 1.8, 19.08], [0.2, 3.78, 19.61], [0.19, 1.25, 19.78], [2.9, 4.36, 20.32], [3.86, 2.51, 20.85], [1.18, 5.04, 21.18], [2.14, 1.83, 21.71], [4.85, 3.79, 22.2], [4.85, 1.26, 22.51], [2.2, 4.28, 22.93], [1.18, 2.54, 23.5], [3.84, 5.05, 23.82], [2.74, 1.67, 24.41], [0.13, 3.79, 24.75], [0.08, 1.25, 25.27], [2.75, 4.14, 25.54], [3.82, 2.58, 26.24], [1.22, 5.04, 26.4], [2.48, 1.41, 27.16], [0.03, 3.77, 27.35], [2.53, 3.84, 37.98], [2.53, 1.32, 37.09], [3.79, 0.05, 35.12], [1.27, 0.05, 34.19], [2.53, 1.32, 32.28], [2.53, 3.85, 31.41], [0.01, 1.32, 28.68], [0.01, 3.85, 29.59], [0.01, 1.31, 37.98], [0.01, 3.85, 37.09], [1.27, 2.58, 35.12], [3.79, 2.58, 34.19], [0.01, 3.85, 32.28], [0.01, 1.32, 31.41], [2.53, 3.85, 28.68], [2.53, 1.32, 29.59]], "relaxed_positions_A": [[0.01, 1.22, 6.82], [2.49, 3.9, 7.01], [1.21, 2.5, 7.75], [3.81, 0.03, 7.93], [2.71, 1.57, 8.61], [0.1, 3.77, 8.85], [0.1, 1.25, 9.4], [2.78, 4.21, 9.74], [3.83, 2.51, 10.36], [1.19, 0.0, 10.65], [2.17, 1.77, 11.24], [4.86, 3.79, 11.67], [4.84, 1.26, 11.98], [2.17, 4.34, 12.46], [1.16, 2.52, 12.98], [3.87, 5.05, 13.31], [2.86, 1.8, 13.83], [0.2, 3.78, 14.36], [0.19, 1.25, 14.53], [2.89, 4.36, 15.07], [3.86, 2.51, 15.6], [1.18, 5.04, 15.93], [2.14, 1.83, 16.46], [4.84, 3.78, 17.01], [4.83, 1.25, 17.18], [2.17, 4.34, 17.7], [1.16, 2.52, 18.22], [3.87, 5.05, 18.56], [2.86, 1.8, 19.08], [0.2, 3.78, 19.61], [0.19, 1.25, 19.78], [2.9, 4.36, 20.32], [3.86, 2.51, 20.85], [1.18, 5.04, 21.18], [2.14, 1.83, 21.71], [4.85, 3.79, 22.2], [4.84, 1.26, 22.49], [2.2, 4.29, 22.92], [1.17, 2.54, 23.49], [3.84, 5.05, 23.81], [2.73, 1.66, 24.44], [0.15, 3.8, 24.75], [0.11, 1.27, 25.19], [2.79, 4.16, 25.5], [3.84, 2.57, 26.21], [1.24, 5.08, 26.36], [2.49, 1.42, 27.17], [0.03, 3.81, 27.3], [2.51, 3.88, 37.96], [2.51, 1.35, 37.07], [3.77, 0.08, 35.1], [1.25, 0.09, 34.17], [2.51, 1.35, 32.25], [2.51, 3.88, 31.42], [-0.01, 1.33, 28.75], [0.01, 3.85, 29.5], [-0.01, 1.35, 37.96], [-0.01, 3.88, 37.07], [1.25, 2.62, 35.1], [3.77, 2.62, 34.17], [-0.01, 3.88, 32.26], [-0.01, 1.35, 31.4], [2.53, 3.9, 28.81], [2.51, 1.37, 29.45]], "largest_force_eV_per_A": 0.034}, "notes_on_the_results": {"warnings": ["HfZrO₄'s bare levels, and so the dipole, are those of its partly filled plane, and may be far from a real surface's. So may the line-up, where the crystals hardly bond.", "The joined cell has rearranged, moving an atom of Nb in NbAs by 2.1 Å, and another search could end elsewhere.", "Alone, the slab of NbAs has rearranged, moving an atom of Nb by 2.1 Å, much as in the joined cell. Its bare levels are that slab's, and the work is measured against it.", "The new slab is one more start, and not a search of the face's reconstructions, and the second joined cell is one more placing. A lower joined cell would have a higher work, and could have another line-up and dipole. The comparison with measurements had each search's own bare slabs and joined cell, so it doesn't test a work that is found this way.", "The pairs of endings were ranked before this one was started again, and another could come first if it were too. The standard errors don't allow for that, or for a tie between endings."]}, "run_times": ["structure search with the learned potential PET-MAD and D3 (64 atoms): 174 s on 16 vCPUs (AMD EPYC).", "r²SCAN+rVV10 potentials and edges of a bulk crystal in our DFT code (12 atoms): 9 s on 16 vCPUs (AMD EPYC).", "HSE06 band edges of a bulk crystal in our DFT code (12 atoms): 15 s on 16 vCPUs (Intel Xeon).", "r²SCAN+rVV10 relaxation of a slab in our DFT code, 5 runs (16 to 64 atoms): 47 to 244 s each on 16 vCPUs (AMD EPYC, Intel Xeon).", "r²SCAN+rVV10 single point of a slab in our DFT code, 5 runs (16 to 64 atoms): 10 to 111 s each on 16 vCPUs (AMD EPYC, Intel Xeon).", "r²SCAN+rVV10 single point of a slab in our DFT code, 2 runs (64 atoms): 68 to 114 s each on 16 vCPUs (AMD EPYC, Intel Xeon).", "r²SCAN+rVV10 single point of a slab in our DFT code, 3 runs (16 to 48 atoms): 20 to 59 s each on 8 vCPUs (AMD EPYC).", "potentials and band edges of a bulk crystal in our DFT code, in r²SCAN+rVV10 (12 atoms): 9 s on 16 vCPUs (AMD EPYC).", "r²SCAN+rVV10 relaxation of a slab in our DFT code (16 atoms): 60 s on 8 vCPUs (AMD EPYC).", "search of a film's placings with the learned potential PET-MAD and D3 (64 atoms): 52 s on 16 vCPUs (Intel Xeon).", "r²SCAN+rVV10 relaxation of a slab in our DFT code (64 atoms): 234 s on 16 vCPUs (AMD EPYC).", "HSE06 band edges of HfZrO₄, at listed points and over the zone, in our DFT code (12 atoms): 19 s on 16 vCPUs (AMD EPYC)."]}